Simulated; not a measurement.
{"series": "Ordered monolayers: R–PO(OH)₂ → RPO₃H* + H*; bare anatase TiO₂(101); 2.07 molecules per nm²", "what_changes": "the tail", "about": "These values are gathered from the members' own records, and the series may have further members that aren't given here. A pair of members is compared in the methods that have both. The methods disagree on it if two put it in opposite orders, each by more than any stated margin, and it's otherwise too close to tell if one is within that margin. Signs are counted likewise. A percentage is null where the mean size is within the margin. Agreement between methods doesn't show that they're right.", "quantities": [{"quantity": "the energy of the equation, per molecule, in eV", "methods_and_checks": ["Plane-wave PAW DFT in VASP 6.6.1, at 0 K with no vibrations. rev-vdW-DF2 relaxed the structures, and r²SCAN+rVV10, optB88-vdW and BEEF-vdW are single points on those. These calculations missed our marks against measured monolayers, as their changes of work function are off by 69 to 87%, mostly too negative, and their energies are unchecked. A second, harder search of 55 random layers found a packing over 0.1 eV lower for 3 of them, by up to 0.3 eV (16%). It moved their changes of work function, which depend strongly on the packing, by about 0.14 eV (12%) on average, and by up to 1.6 eV."], "members": [{"member": "R = 1H,1H,2H,2H-perfluorohexyl", "rev-vdW-DF2": -2.56, "r²SCAN+rVV10": -2.91, "optB88-vdW": -2.97, "BEEF-vdW": -2.1}, {"member": "R = 1H,1H,2H,2H-perfluorodecyl", "note": "Protons moved as it relaxed. In each cell the molecules have given 3 to the face, where by the equation they give 2. The values are of the relaxed structure.", "rev-vdW-DF2": -2.69, "r²SCAN+rVV10": -3.09, "optB88-vdW": -3.22, "BEEF-vdW": -2.3}], "agreement": {"margin": 0.1, "all methods": {"on_each_member's_sign": {"agree": 2, "disagree": 0}, "on_each_pair's_order": {"agree": 1, "disagree": 0}}, "r²SCAN+rVV10 against rev-vdW-DF2": {"on_each_member's_sign": {"agree": 2, "disagree": 0}, "on_each_pair's_order": {"agree": 1, "disagree": 0}, "mean_difference": -0.375, "mean_absolute_difference_as_percent_of_the_mean_size": 14.3, "mean_absolute_difference_in_changes_between_members_as_percent_of_their_mean_size": 38.5}, "optB88-vdW against rev-vdW-DF2": {"on_each_member's_sign": {"agree": 2, "disagree": 0}, "on_each_pair's_order": {"agree": 1, "disagree": 0}, "mean_difference": -0.47, "mean_absolute_difference_as_percent_of_the_mean_size": 17.9, "mean_absolute_difference_in_changes_between_members_as_percent_of_their_mean_size": 92.3}, "BEEF-vdW against rev-vdW-DF2": {"on_each_member's_sign": {"agree": 2, "disagree": 0}, "on_each_pair's_order": {"agree": 1, "disagree": 0}, "mean_difference": 0.425, "mean_absolute_difference_as_percent_of_the_mean_size": 16.2, "mean_absolute_difference_in_changes_between_members_as_percent_of_their_mean_size": 53.8}}}, {"quantity": "the change of work function, in eV", "methods_and_checks": ["Plane-wave PAW DFT in VASP 6.6.1, at 0 K with no vibrations. rev-vdW-DF2 relaxed the structures, and r²SCAN+rVV10, optB88-vdW and BEEF-vdW are single points on those. These calculations missed our marks against measured monolayers, as their changes of work function are off by 69 to 87%, mostly too negative, and their energies are unchecked. A second, harder search of 55 random layers found a packing over 0.1 eV lower for 3 of them, by up to 0.3 eV (16%). It moved their changes of work function, which depend strongly on the packing, by about 0.14 eV (12%) on average, and by up to 1.6 eV."], "members": [{"member": "R = 1H,1H,2H,2H-perfluorohexyl", "rev-vdW-DF2": -0.15, "r²SCAN+rVV10": -0.12, "optB88-vdW": -0.15, "BEEF-vdW": -0.1}, {"member": "R = 1H,1H,2H,2H-perfluorodecyl", "note": "Protons moved as it relaxed. In each cell the molecules have given 3 to the face, where by the equation they give 2. The values are of the relaxed structure.", "rev-vdW-DF2": 0.07, "r²SCAN+rVV10": 0.13, "optB88-vdW": 0.08, "BEEF-vdW": 0.15}], "agreement": {"margin": 0.3, "all methods": {"on_each_member's_sign": {"agree": 0, "disagree": 0, "too_close_to_tell": 2}, "on_each_pair's_order": {"agree": 0, "disagree": 0, "too_close_to_tell": 1}}, "r²SCAN+rVV10 against rev-vdW-DF2": {"on_each_member's_sign": {"agree": 0, "disagree": 0, "too_close_to_tell": 2}, "on_each_pair's_order": {"agree": 0, "disagree": 0, "too_close_to_tell": 1}, "mean_difference": 0.045, "mean_absolute_difference_as_percent_of_the_mean_size": null, "mean_absolute_difference_in_changes_between_members_as_percent_of_their_mean_size": null}, "optB88-vdW against rev-vdW-DF2": {"on_each_member's_sign": {"agree": 0, "disagree": 0, "too_close_to_tell": 2}, "on_each_pair's_order": {"agree": 0, "disagree": 0, "too_close_to_tell": 1}, "mean_difference": 0.005, "mean_absolute_difference_as_percent_of_the_mean_size": null, "mean_absolute_difference_in_changes_between_members_as_percent_of_their_mean_size": null}, "BEEF-vdW against rev-vdW-DF2": {"on_each_member's_sign": {"agree": 0, "disagree": 0, "too_close_to_tell": 2}, "on_each_pair's_order": {"agree": 0, "disagree": 0, "too_close_to_tell": 1}, "mean_difference": 0.065, "mean_absolute_difference_as_percent_of_the_mean_size": null, "mean_absolute_difference_in_changes_between_members_as_percent_of_their_mean_size": null}}}]}